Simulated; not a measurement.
{"material": "amorphous Si₄₆La₄₁Ta₁₃ oxide", "family": "silicate, aluminate and oxynitride glasses", "design": {"Al": 0, "Mg": 0, "Sr": 0, "La": 41, "Y": 0, "Sc": 0, "Ta": 13, "Ti": 0, "nitrogen": 0}, "nominal_atomic_percent": {"Si": 16.08, "La": 14.34, "Ta": 4.54, "O": 65.03}, "method": "One small cell of this glass, which a learned potential quenched from the melt. r²SCAN in the DFT code relaxed the atoms without spin, in a cell whose volume the potential had set, and HSE06 was run on the result. A gap lies between a cell's highest filled and lowest empty levels at Γ, so tail and defect states count. The formation energy is from the elements' crystals and O₂ and N₂ molecules, with no correction. The quench is many orders of magnitude faster than any real melt's, and the glass has no hydrogen or pores, so a deposited film may be denser or lighter. This composition may crystallise or unmix when it is really melted.", "check_against_measurements": "None of these values has been checked against measurements.", "atoms_in_the_cell": {"La": 11, "O": 50, "Si": 13, "Ta": 3}, "shows_crystalline_order": false, "formation_energy_ev_per_atom": -3.298, "r2scan_gap_ev": 4.577, "hse06_gap_ev": 5.907, "relaxation": {"converged": true, "steps": 10, "energy_change_ev": -0.241, "largest_force_left_ev_per_angstrom": 0.052}, "structure_from_the_learned_potential": {"cubic_cell_side_angstrom": 10.428, "positions_angstrom": {"La": [[2.246, 7.959, 7.932], [9.92, 2.855, 0.171], [1.028, 4.056, 6.964], [10.253, 9.155, 3.633], [9.584, 0.313, 7.406], [0.129, 5.132, 3.377], [6.613, 10.064, 2.301], [5.529, 5.752, 7.821], [5.028, 6.565, 1.589], [5.271, 2.993, 0.339], [4.469, 3.212, 4.278]], "O": [[9.114, 7.077, 3.843], [1.75, 6.687, 10.195], [1.84, 5.348, 5.096], [4.379, 5.088, 5.847], [8.766, 3.824, 2.24], [1.617, 0.868, 3.098], [7.237, 1.48, 7.728], [2.243, 2.369, 5.249], [9.382, 0.54, 9.841], [5.097, 1.995, 6.02], [2.937, 5.635, 8.16], [1.278, 4.124, 9.521], [6.057, 4.42, 2.185], [9.513, 4.335, 5.396], [2.999, 9.747, 9.649], [8.351, 6.893, 8.431], [5.889, 8.251, 5.827], [3.618, 1.805, 9.073], [0.331, 8.841, 0.456], [9.083, 10.2, 1.894], [4.285, 10.206, 7.065], [5.437, 3.309, 8.445], [7.685, 3.241, 9.791], [6.446, 7.649, 3.129], [8.92, 8.257, 6.236], [9.551, 6.451, 0.346], [3.769, 4.92, 0.135], [2.401, 9.951, 5.152], [9.501, 2.765, 8.017], [4.573, 7.889, 8.881], [0.284, 6.323, 7.233], [3.628, 2.343, 2.106], [4.947, 8.916, 0.898], [0.912, 7.098, 2.273], [5.583, 0.102, 9.358], [7.154, 3.624, 4.412], [4.938, 10.231, 3.957], [7.278, 5.981, 5.642], [3.787, 5.812, 3.435], [7.968, 9.547, 4.22], [6.771, 6.291, 10.339], [3.318, 7.55, 5.573], [8.136, 8.627, 0.046], [7.457, 4.075, 7.109], [1.728, 1.312, 0.469], [10.422, 8.639, 8.221], [0.117, 0.625, 5.224], [1.282, 0.864, 8.256], [1.074, 3.258, 2.05], [6.705, 2.02, 2.314]], "Si": [[1.659, 0.948, 4.782], [7.932, 4.496, 5.59], [9.582, 7.437, 7.473], [7.87, 2.923, 8.216], [2.36, 0.843, 9.424], [0.536, 7.246, 0.73], [2.062, 1.98, 1.958], [3.331, 6.002, 4.97], [7.287, 3.487, 2.742], [4.625, 9.267, 9.77], [9.355, 9.709, 0.385], [8.155, 7.024, 10.056], [2.446, 5.231, 9.669]], "Ta": [[7.495, 7.748, 4.71], [5.209, 1.467, 7.79], [4.327, 9.324, 5.423]]}}, "structure_relaxed_by_dft": {"cubic_cell_side_angstrom": 10.428, "positions_angstrom": {"La": [[2.211, 8.07, 8.026], [9.888, 2.832, 0.168], [1.007, 4.12, 6.97], [10.268, 9.144, 3.51], [9.549, 0.226, 7.375], [0.13, 5.087, 3.359], [6.624, 10.088, 2.374], [5.598, 5.981, 7.661], [5.012, 6.605, 1.608], [5.22, 3.028, 0.357], [4.401, 3.247, 4.271]], "O": [[9.139, 7.071, 3.87], [1.749, 6.735, 10.178], [1.849, 5.34, 5.08], [4.374, 5.118, 5.836], [8.725, 3.892, 2.215], [1.586, 0.81, 3.043], [7.235, 1.486, 7.692], [2.22, 2.352, 5.156], [9.364, 0.521, 9.795], [5.015, 2.081, 6.06], [2.96, 5.715, 8.176], [1.26, 4.178, 9.484], [5.979, 4.42, 2.254], [9.519, 4.292, 5.366], [3.089, 9.746, 9.74], [8.288, 6.801, 8.435], [5.893, 8.128, 5.877], [3.519, 1.824, 8.976], [0.301, 8.843, 0.56], [9.019, 10.238, 1.84], [4.358, 10.213, 7.099], [5.401, 3.347, 8.465], [7.717, 3.244, 9.738], [6.467, 7.689, 3.127], [8.84, 8.252, 6.314], [9.568, 6.439, 0.326], [3.705, 4.934, 0.194], [2.508, 9.956, 5.084], [9.554, 2.708, 7.981], [4.688, 7.973, 8.869], [0.246, 6.328, 7.223], [3.603, 2.293, 2.079], [5.062, 8.932, 0.912], [0.924, 7.029, 2.26], [5.571, 0.24, 9.424], [7.155, 3.558, 4.405], [5.084, 10.268, 4.134], [7.296, 5.929, 5.57], [3.777, 6.038, 3.49], [8.041, 9.529, 4.238], [6.781, 6.253, 10.414], [3.27, 7.556, 5.757], [8.142, 8.595, 0.001], [7.48, 4.048, 7.089], [1.693, 1.312, 0.406], [10.322, 8.574, 8.322], [0.17, 0.511, 5.22], [1.33, 0.512, 8.226], [1.047, 3.211, 2.029], [6.733, 2.045, 2.212]], "Si": [[1.678, 0.899, 4.736], [7.935, 4.446, 5.567], [9.523, 7.406, 7.509], [7.929, 2.901, 8.176], [2.366, 0.771, 9.405], [0.531, 7.237, 0.731], [2.039, 1.938, 1.918], [3.306, 6.071, 5.022], [7.258, 3.501, 2.728], [4.726, 9.321, 9.802], [9.328, 9.697, 0.346], [8.145, 6.98, 10.069], [2.45, 5.263, 9.66]], "Ta": [[7.523, 7.746, 4.688], [5.207, 1.577, 7.805], [4.374, 9.305, 5.501]]}}, "run_times": ["a learned potential's quench at 7 K/ps in LAMMPS, 4 melts to a run, 4 runs (400 to 403 atoms): 4,229 to 4,302 s each on 4 vCPUs (AMD EPYC).", "a learned potential's quench of 6 small cells in LAMMPS (83 atoms): 186 s on 4 vCPUs (AMD EPYC).", "r²SCAN relaxation, 6 runs (77 to 83 atoms): 43 to 101 s each on 16 vCPUs (AMD EPYC, Intel Xeon).", "r²SCAN single point, 6 runs (77 to 83 atoms): 7 to 13 s each on 16 vCPUs (AMD EPYC, Intel Xeon).", "HSE06 single point, 6 runs (77 to 83 atoms): 16 to 62 s each on 16 vCPUs (AMD EPYC, Intel Xeon)."]}